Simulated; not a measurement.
{"series": "Thermal ALD on η₂-CuAl(001) with Al(CH3)3 and then H2", "what_changes": "the metal's precursor", "about": "These values are gathered from the members' own records, and the series may have further members that aren't given here. A pair of members is compared in the methods that have both. The methods disagree on it if two put it in opposite orders, each by more than any stated margin, and it's otherwise too close to tell if one is within that margin. Signs are counted likewise. A percentage is null where the mean size is within the margin. Agreement between methods doesn't show that they're right.", "quantities": [{"quantity": "the lowest temperature at which the film grows, limited or not, in K", "methods_and_checks": ["Our own mean-field simulations of thermal ALD on one face of the film, every 25 °C from 50 to 650 °C, with rate constants from plane-wave DFT: rev-vdW-DF2's structures and vibrations, and each functional's single points. Doses are 10 Pa of the precursor for 2 s and 100 Pa of each co-reactant for 10 s. optB88-vdW is close kin to rev-vdW-DF2, and RPBE has no dispersion, which can give a molecule a false barrier to landing. The model has only the film's own surface and buries free carbon only where a quantity says so, so it can miss the decomposition that ends a real window. It assumes that by-products never return, so that an uphill cycle can run, that a dose of Si or B limits itself, and that just one layer of a compound film can react in a cycle, and mixes freely. It also assumes that H and a co-reactant's own species don't crowd the precursor's, though in DFT's layers they do. Many windows rest on that, so a note gives rev-vdW-DF2's value with shared crowding where it differs. Each cycle has its own list of steps, whose choice can change a carbon-bearing precursor's growth hundreds of times, and decide whether there is any. A full layer can jam, since a step's products need their whole size in it, which can give a false lack of growth. Growth can be very sensitive to those sizes: making one residue 7% smaller cut one cycle's a hundredfold, and giving fragments that differ only in H their own sizes, in place of one, moved some onsets by over 200 K, in several functionals alike. Growth counts as the film's where it's near its composition, the precursor doesn't go on depositing with its residues, and no one foreign solid stays favoured, with over one atom a nm² of its foreign elements on the face, through all the doses (in unlimited growth, the precursor's) of the last cycle, or of most of the last ones where they swing. One usually is after some dose, so a real film may be impure. Growth doesn't count as self-limited where a longer dose of the precursor, or of a co-reactant with Al or Zn, was found to raise the deposit steeply, to several layers. All four functionals put every checked deposition from a halide, a carbonyl or RuO4 too far uphill, by about half of its enthalpy's mean size, so a lack of growth, or etching, may be false even where they agree. This model missed our pass mark against published processes (70% of each outcome right, and temperatures within 50 K, better than guessing their median and 75% in order). So did an earlier version, whose cases guided its changes. It ran at its own doses, on flat faces, and is fitted to no case, but wasn't built blind to any. Growth counted, self-limited or not, at any temperature that the paper tried, unless one foreign solid stayed favoured. The figures are rev-vdW-DF2's. Its new cases are too few for a pass. Of 6 processes that grew the metal, it grew it in 3, but all of those are just old cases with one more dose. In 6 that grew an oxide or a nitride, it grew no metal, but nothing else either. For 7 precursors, its temperatures of decomposition were a mean 219 K from the published ones (42% of the absolute temperature; +162 K with its sign), or 120 K (23%; +40 K) if their carbon can become graphite, against 85 K for guessing their median. Many of the published ones are only upper bounds, and one is disputed. On the old cases, which are no test of the changes, it grew the metal in 19 of the 24 that did (RPBE in 4, and rev-vdW-DF2 in 2 if every adsorbate crowds every other), and wrongly in 3 of the 11 that didn't. It was off by 78 K (16%; +58 K) in 18 lowest reported temperatures of growth, against 47 K for guessing, and by 267 K (50%; +255 K) in 8 of decomposition, or 126 K (24%; +37 K) with graphite, against 86 K. Temperatures outside 50 to 650 °C count as those ends, and without graphite 9 of the 15 precursors didn't decompose below 650 °C. Most of the processes that grew the metal burn the ligands of Ru, Rh or Ir, and none confirms the model's growth from a chloride, or of a silicide or an aluminide. The model also missed our pass mark on published processes for Co, Cu, Ni, Pt, W and four nitrides, with no silicide or aluminide among them. They were listed beforehand, but the model was then changed after runs on closely related cycles, and a few weren't calculated. In rev-vdW-DF2 it grew the metal in 13 of 15 that did (7 if every adsorbate crowds every other, and 4 in RPBE), though two of those were only a Cu precursor's own decomposition. The count stayed at 13 until more of nitrogen's steps were added, which made it 14, but that came after these results had been seen, so the gain is no test. It grew the metal in just 2 of 12 more that had been set aside as poorer tests. It grew a conducting nitride in 2 of 10 that did, and only from 450 °C. Of 28 that gave an oxide, another nitride or nothing, it wrongly grew the conductor in 11 (4 with that crowding), and nothing in 14. With O₂ or O₃ as the only co-reactant, all 12 processes of Co, Cu, Ni and W really gave oxides, but it gave the metal in 7. It was off by a mean 122 K (23% of the absolute temperature; +89 K with its sign) in 11 lowest reported temperatures of growth, most of all on the nitrides, against 79 K for guessing their median. In 11 temperatures of decomposition, many only bounds and none on Cu or Ni, it was off by 264 K (51%; +264 K), or 135 K (26%; +84 K) with graphite, against 66 K. Those figures count as 650 °C the 2 that didn't grow below that, and the 7 that didn't decompose (1 with graphite)."], "members": [{"member": "Cu(P(CH3)3)(acac)", "note": "None up to 923 K in rev-vdW-DF2, r²SCAN+rVV10, optB88-vdW and RPBE. The cycles already deposit from 623 K in rev-vdW-DF2 (solid Al2O3) and 548 K in r²SCAN+rVV10 (solid Al2O3), and only the favouring of that solid keeps this from counting. How much of it would form wasn't calculated. Any metal from the precursor by itself grows at this compound face's rates, though it would soon cover the face, so such growth may be false. The precursor's carbon has no sink in the model's main runs, so any that stays shuts the face, and limits the growth by assumption. A lack of deposition by the precursor alone, or a window's upper end, is therefore no sign that it's stable. In the other limit, if its carbon can also become graphite with no barrier, which may be too easy, the precursor alone still stops up to 650 °C in rev-vdW-DF2. Other residues, or fragments that don't reach bare C, can still shut the face, so that is no sign of stability either. Near or below the simulated amounts of O*, DFT's layers rebuild the face or react, so their saturation is unsure, and a real face may go on reacting."}, {"member": "Cu(P(CH3)3)Cp", "note": "None up to 923 K in rev-vdW-DF2, r²SCAN+rVV10, optB88-vdW and RPBE. The cycles already deposit from 673 K in rev-vdW-DF2 (solid C), 598 K in r²SCAN+rVV10 (solid C), 673 K in optB88-vdW (solid C) and 623 K in RPBE (solid C), and only the favouring of that solid keeps this from counting. How much of it would form wasn't calculated. As the precursor lands, a ligand already lets go of much of its hold on the metal, so its binding includes that, and its first barriers aren't those of the whole molecule. Whether a search finds such a form is partly chance, and can make similar precursors' binding differ by over 2 eV. The precursor's carbon has no sink in the model's main runs, so any that stays shuts the face, and limits the growth by assumption. A lack of deposition by the precursor alone, or a window's upper end, is therefore no sign that it's stable. In the other limit, if its carbon can also become graphite with no barrier, which may be too easy, the precursor alone first goes on depositing at 475 °C in rev-vdW-DF2. Only bare C atoms and chains become graphite, so any other fragments can jam the face, and delay that by over 100 K. At 325 to 350 °C in RPBE the cycles don't settle, but swing, and their mean is given. Such swings need the model's uniform layer, and may not be real. In rev-vdW-DF2 at 300 to 400 °C a dose converts or removes nearly all of the main solid in the one layer within reach, so with a deeper reach it might go on. Near or below the simulated amounts of CH3*, DFT's layers rebuild the face or react, so their saturation is unsure, and a real face may go on reacting."}, {"member": "Cu(acac)2", "note": "None up to 923 K in rev-vdW-DF2, r²SCAN+rVV10, optB88-vdW and RPBE. The cycles already deposit from 573 K in r²SCAN+rVV10 (solid Al2O3), and only the favouring of that solid keeps this from counting. How much of it would form wasn't calculated. Any metal from the precursor by itself grows at this compound face's rates, though it would soon cover the face, so such growth may be false. As the precursor lands, a ligand already lets go of much of its hold on the metal, so its binding includes that, and its first barriers aren't those of the whole molecule. Whether a search finds such a form is partly chance, and can make similar precursors' binding differ by over 2 eV. The precursor's carbon has no sink in the model's main runs, so any that stays shuts the face, and limits the growth by assumption. A lack of deposition by the precursor alone, or a window's upper end, is therefore no sign that it's stable. In the other limit, if its carbon can also become graphite with no barrier, which may be too easy, the precursor alone still stops up to 650 °C in rev-vdW-DF2. Other residues, or fragments that don't reach bare C, can still shut the face, so that is no sign of stability either. Near or below the simulated amounts of O*, DFT's layers rebuild the face or react, so their saturation is unsure, and a real face may go on reacting."}, {"member": "Cu(dmap)2", "note": "None up to 923 K in rev-vdW-DF2, optB88-vdW and RPBE. Any metal from the precursor by itself grows at this compound face's rates, though it would soon cover the face, so such growth may be false. As the precursor lands, a ligand already lets go of much of its hold on the metal, so its binding includes that, and its first barriers aren't those of the whole molecule. Whether a search finds such a form is partly chance, and can make similar precursors' binding differ by over 2 eV. The precursor's carbon has no sink in the model's main runs, so any that stays shuts the face, and limits the growth by assumption. A lack of deposition by the precursor alone, or a window's upper end, is therefore no sign that it's stable. In the other limit, if its carbon can also become graphite with no barrier, which may be too easy, the precursor alone first goes on depositing at 175 °C in rev-vdW-DF2. Only bare C atoms and chains become graphite, so any other fragments can jam the face, and delay that by over 100 K. At 125 °C in RPBE, where no growth is given, Cu starts to deposit within 200 more cycles, though perhaps not as the pure film. A functional was run so long at one temperature at most, so growth may start late at others too. In rev-vdW-DF2 at 375 to 400 °C a dose converts or removes nearly all of the main solid in the one layer within reach, so with a deeper reach it might go on. Near or below the simulated amounts of CH3* and O*, DFT's layers rebuild the face or react, so their saturation is unsure, and a real face may go on reacting.", "r²SCAN+rVV10": 373.0}, {"member": "Cu(hfac)(cod)", "note": "None up to 923 K in rev-vdW-DF2, r²SCAN+rVV10, optB88-vdW and RPBE. As the precursor lands, a ligand already lets go of much of its hold on the metal, so its binding includes that, and its first barriers aren't those of the whole molecule. Whether a search finds such a form is partly chance, and can make similar precursors' binding differ by over 2 eV. The precursor's carbon has no sink in the model's main runs, so any that stays shuts the face, and limits the growth by assumption. A lack of deposition by the precursor alone, or a window's upper end, is therefore no sign that it's stable. In the other limit, if its carbon can also become graphite with no barrier, which may be too easy, the precursor alone still stops up to 650 °C in rev-vdW-DF2. Other residues, or fragments that don't reach bare C, can still shut the face, so that is no sign of stability either. Near or below the simulated amounts of F* and O*, DFT's layers rebuild the face or react, so their saturation is unsure, and a real face may go on reacting."}, {"member": "Cu(hfac)(vtms)", "note": "None up to 923 K in rev-vdW-DF2, r²SCAN+rVV10, optB88-vdW and RPBE. As the precursor lands, a ligand already lets go of much of its hold on the metal, so its binding includes that, and its first barriers aren't those of the whole molecule. Whether a search finds such a form is partly chance, and can make similar precursors' binding differ by over 2 eV. The precursor's carbon has no sink in the model's main runs, so any that stays shuts the face, and limits the growth by assumption. A lack of deposition by the precursor alone, or a window's upper end, is therefore no sign that it's stable. In the other limit, if its carbon can also become graphite with no barrier, which may be too easy, the precursor alone still stops up to 650 °C in rev-vdW-DF2. Other residues, or fragments that don't reach bare C, can still shut the face, so that is no sign of stability either. Near or below the simulated amounts of F* and O*, DFT's layers rebuild the face or react, so their saturation is unsure, and a real face may go on reacting."}, {"member": "Cu(hfac)2", "note": "None up to 923 K in rev-vdW-DF2, r²SCAN+rVV10, optB88-vdW and RPBE. As the precursor lands, a ligand already lets go of much of its hold on the metal, so its binding includes that, and its first barriers aren't those of the whole molecule. Whether a search finds such a form is partly chance, and can make similar precursors' binding differ by over 2 eV. The precursor's carbon has no sink in the model's main runs, so any that stays shuts the face, and limits the growth by assumption. A lack of deposition by the precursor alone, or a window's upper end, is therefore no sign that it's stable. In the other limit, if its carbon can also become graphite with no barrier, which may be too easy, the precursor alone still stops up to 650 °C in rev-vdW-DF2. Other residues, or fragments that don't reach bare C, can still shut the face, so that is no sign of stability either. Near or below the simulated amounts of F* and O*, DFT's layers rebuild the face or react, so their saturation is unsure, and a real face may go on reacting."}, {"member": "[Cu(Me-amd)]2", "note": "None up to 923 K in rev-vdW-DF2, r²SCAN+rVV10 and RPBE. In rev-vdW-DF2 it may lie at a temperature above 673 K whose equations couldn't be integrated. The cycles already deposit from 598 K in r²SCAN+rVV10 (solid AlN), 873 K in optB88-vdW (solid C) and 648 K in RPBE (solid C), and only the favouring of that solid keeps this from counting. How much of it would form wasn't calculated. Any metal from the precursor by itself grows at this compound face's rates, though it would soon cover the face, so such growth may be false. At 325 °C in rev-vdW-DF2 the deposit rises in step with the precursor's dose, though the precursor alone deposits almost nothing. That run has only the shared steps, and may crowd the precursor's own O, N or Si differently, so either result may be false. As the precursor lands, a ligand already lets go of much of its hold on the metal, so its binding includes that, and its first barriers aren't those of the whole molecule. Whether a search finds such a form is partly chance, and can make similar precursors' binding differ by over 2 eV. The precursor's carbon has no sink in the model's main runs, so any that stays shuts the face, and limits the growth by assumption. A lack of deposition by the precursor alone, or a window's upper end, is therefore no sign that it's stable. In the other limit, if its carbon can also become graphite with no barrier, which may be too easy, the precursor alone first goes on depositing at 225 °C in rev-vdW-DF2. Only bare C atoms and chains become graphite, so any other fragments can jam the face, and delay that by over 100 K. Growth counts as self-limited at 250 to 300 °C in rev-vdW-DF2; 250 to 325 °C in optB88-vdW, though it's unlimited at a lower temperature. Only thresholds tell the two apart, so it may still rise in step with the dose. In rev-vdW-DF2 at 275 and 400 °C a dose converts or removes nearly all of the main solid in the one layer within reach, so with a deeper reach it might go on. Near or below the simulated amounts of CH3*, DFT's layers rebuild the face or react, so their saturation is unsure, and a real face may go on reacting.", "optB88-vdW": 898.0}, {"member": "[Cu(iPr-amd)]2", "note": "None up to 923 K in rev-vdW-DF2, r²SCAN+rVV10, optB88-vdW and RPBE. The cycles already deposit from 623 K in rev-vdW-DF2 (solid C) and 623 K in optB88-vdW (solid C), and only the favouring of that solid keeps this from counting. How much of it would form wasn't calculated. Any metal from the precursor by itself grows at this compound face's rates, though it would soon cover the face, so such growth may be false. As the precursor lands, a ligand already lets go of much of its hold on the metal, so its binding includes that, and its first barriers aren't those of the whole molecule. Whether a search finds such a form is partly chance, and can make similar precursors' binding differ by over 2 eV. The precursor's carbon has no sink in the model's main runs, so any that stays shuts the face, and limits the growth by assumption. A lack of deposition by the precursor alone, or a window's upper end, is therefore no sign that it's stable. In the other limit, if its carbon can also become graphite with no barrier, which may be too easy, the precursor alone first goes on depositing at 525 °C in rev-vdW-DF2. Only bare C atoms and chains become graphite, so any other fragments can jam the face, and delay that by over 100 K. At 275 °C in optB88-vdW the cycles don't settle, but swing, and their mean is given. Such swings need the model's uniform layer, and may not be real. Near or below the simulated amounts of CH3*, DFT's layers rebuild the face or react, so their saturation is unsure, and a real face may go on reacting."}, {"member": "[CuCl]3", "note": "With shared crowding, 723 K. For this halide the functionals may err downhill. rev-vdW-DF2's enthalpy of 1/4 [CuCl]4(g) → Cu(s) + 1/2 Cl2(g) at 25 °C is 0.72 eV, 28% under ωB97M-V's 1.00 (which uses the metal's measured sublimation), and optB88-vdW's is near it. So their growth, above all by the precursor alone, may be false or begin too cold. Any metal from the precursor by itself grows at this compound face's rates, though it would soon cover the face, so such growth may be false. In rev-vdW-DF2 CuCl's dose is over 10,000 times its vapour pressure at 50 °C, so it would probably just condense there. The model doesn't let it, so any growth there may be false. In rev-vdW-DF2 at 325 to 400 °C a dose converts or removes nearly all of the main solid in the one layer within reach, so with a deeper reach it might go on. Near or below the simulated amounts of CH3* and Cl*, DFT's layers rebuild the face or react, so their saturation is unsure, and a real face may go on reacting.", "rev-vdW-DF2": 698.0, "r²SCAN+rVV10": 623.0, "optB88-vdW": 698.0, "RPBE": 648.0}, {"member": "[CuI]3", "note": "None up to 923 K in rev-vdW-DF2 and optB88-vdW. For this halide the functionals may err downhill. rev-vdW-DF2's enthalpy of 1/4 [CuI]4(g) → Cu(s) + 1/2 I2(g) at 25 °C is 0.16 eV, 62% under ωB97M-V's 0.42 (which uses the metal's measured sublimation), and optB88-vdW's is near it. So their growth, above all by the precursor alone, may be false or begin too cold. Any metal from the precursor by itself grows at this compound face's rates, though it would soon cover the face, so such growth may be false. In rev-vdW-DF2 CuI's dose is over 10,000 times its vapour pressure at 50 to 175 °C, so it would probably just condense there. The model doesn't let it, so any growth there may be false. Near or below the simulated amounts of CH3*, DFT's layers rebuild the face or react, so their saturation is unsure, and a real face may go on reacting.", "r²SCAN+rVV10": 898.0, "RPBE": 648.0}], "agreement": {"margin": 25.0, "all methods but RPBE": {"on_each_member's_sign": {"agree": 1, "disagree": 0}, "on_each_pair's_order": {"agree": 0, "disagree": 0}}, "all methods": {"on_each_member's_sign": {"agree": 2, "disagree": 0}, "on_each_pair's_order": {"agree": 0, "disagree": 0, "too_close_to_tell": 1}}, "RPBE against r²SCAN+rVV10": {"on_each_member's_sign": {"agree": 2, "disagree": 0}, "on_each_pair's_order": {"agree": 0, "disagree": 0, "too_close_to_tell": 1}, "mean_difference": -112.0, "mean_absolute_difference_as_percent_of_the_mean_size": 18.1, "mean_absolute_difference_in_changes_between_members_as_percent_of_their_mean_size": 100.0}}}, {"quantity": "the lowest temperature at which the precursor by itself goes on depositing its metal, or a carbide, nitride, oxide or phosphide of it, in K", "methods_and_checks": ["Our own mean-field simulations of thermal ALD on one face of the film, every 25 °C from 50 to 650 °C, with rate constants from plane-wave DFT: rev-vdW-DF2's structures and vibrations, and each functional's single points. Doses are 10 Pa of the precursor for 2 s and 100 Pa of each co-reactant for 10 s. optB88-vdW is close kin to rev-vdW-DF2, and RPBE has no dispersion, which can give a molecule a false barrier to landing. The model has only the film's own surface and buries free carbon only where a quantity says so, so it can miss the decomposition that ends a real window. It assumes that by-products never return, so that an uphill cycle can run, that a dose of Si or B limits itself, and that just one layer of a compound film can react in a cycle, and mixes freely. It also assumes that H and a co-reactant's own species don't crowd the precursor's, though in DFT's layers they do. Many windows rest on that, so a note gives rev-vdW-DF2's value with shared crowding where it differs. Each cycle has its own list of steps, whose choice can change a carbon-bearing precursor's growth hundreds of times, and decide whether there is any. A full layer can jam, since a step's products need their whole size in it, which can give a false lack of growth. Growth can be very sensitive to those sizes: making one residue 7% smaller cut one cycle's a hundredfold, and giving fragments that differ only in H their own sizes, in place of one, moved some onsets by over 200 K, in several functionals alike. Growth counts as the film's where it's near its composition, the precursor doesn't go on depositing with its residues, and no one foreign solid stays favoured, with over one atom a nm² of its foreign elements on the face, through all the doses (in unlimited growth, the precursor's) of the last cycle, or of most of the last ones where they swing. One usually is after some dose, so a real film may be impure. Growth doesn't count as self-limited where a longer dose of the precursor, or of a co-reactant with Al or Zn, was found to raise the deposit steeply, to several layers. All four functionals put every checked deposition from a halide, a carbonyl or RuO4 too far uphill, by about half of its enthalpy's mean size, so a lack of growth, or etching, may be false even where they agree. This model missed our pass mark against published processes (70% of each outcome right, and temperatures within 50 K, better than guessing their median and 75% in order). So did an earlier version, whose cases guided its changes. It ran at its own doses, on flat faces, and is fitted to no case, but wasn't built blind to any. Growth counted, self-limited or not, at any temperature that the paper tried, unless one foreign solid stayed favoured. The figures are rev-vdW-DF2's. Its new cases are too few for a pass. Of 6 processes that grew the metal, it grew it in 3, but all of those are just old cases with one more dose. In 6 that grew an oxide or a nitride, it grew no metal, but nothing else either. For 7 precursors, its temperatures of decomposition were a mean 219 K from the published ones (42% of the absolute temperature; +162 K with its sign), or 120 K (23%; +40 K) if their carbon can become graphite, against 85 K for guessing their median. Many of the published ones are only upper bounds, and one is disputed. On the old cases, which are no test of the changes, it grew the metal in 19 of the 24 that did (RPBE in 4, and rev-vdW-DF2 in 2 if every adsorbate crowds every other), and wrongly in 3 of the 11 that didn't. It was off by 78 K (16%; +58 K) in 18 lowest reported temperatures of growth, against 47 K for guessing, and by 267 K (50%; +255 K) in 8 of decomposition, or 126 K (24%; +37 K) with graphite, against 86 K. Temperatures outside 50 to 650 °C count as those ends, and without graphite 9 of the 15 precursors didn't decompose below 650 °C. Most of the processes that grew the metal burn the ligands of Ru, Rh or Ir, and none confirms the model's growth from a chloride, or of a silicide or an aluminide. The model also missed our pass mark on published processes for Co, Cu, Ni, Pt, W and four nitrides, with no silicide or aluminide among them. They were listed beforehand, but the model was then changed after runs on closely related cycles, and a few weren't calculated. In rev-vdW-DF2 it grew the metal in 13 of 15 that did (7 if every adsorbate crowds every other, and 4 in RPBE), though two of those were only a Cu precursor's own decomposition. The count stayed at 13 until more of nitrogen's steps were added, which made it 14, but that came after these results had been seen, so the gain is no test. It grew the metal in just 2 of 12 more that had been set aside as poorer tests. It grew a conducting nitride in 2 of 10 that did, and only from 450 °C. Of 28 that gave an oxide, another nitride or nothing, it wrongly grew the conductor in 11 (4 with that crowding), and nothing in 14. With O₂ or O₃ as the only co-reactant, all 12 processes of Co, Cu, Ni and W really gave oxides, but it gave the metal in 7. It was off by a mean 122 K (23% of the absolute temperature; +89 K with its sign) in 11 lowest reported temperatures of growth, most of all on the nitrides, against 79 K for guessing their median. In 11 temperatures of decomposition, many only bounds and none on Cu or Ni, it was off by 264 K (51%; +264 K), or 135 K (26%; +84 K) with graphite, against 66 K. Those figures count as 650 °C the 2 that didn't grow below that, and the 7 that didn't decompose (1 with graphite)."], "members": [{"member": "Cu(P(CH3)3)(acac)", "note": "No temperature can be given in rev-vdW-DF2, r²SCAN+rVV10 and optB88-vdW. Any metal from the precursor by itself grows at this compound face's rates, though it would soon cover the face, so such growth may be false. The precursor's carbon has no sink in the model's main runs, so any that stays shuts the face, and limits the growth by assumption. A lack of deposition by the precursor alone, or a window's upper end, is therefore no sign that it's stable. In the other limit, if its carbon can also become graphite with no barrier, which may be too easy, the precursor alone still stops up to 650 °C in rev-vdW-DF2. Other residues, or fragments that don't reach bare C, can still shut the face, so that is no sign of stability either. Near or below the simulated amounts of O*, DFT's layers rebuild the face or react, so their saturation is unsure, and a real face may go on reacting.", "RPBE": 898.0}, {"member": "Cu(P(CH3)3)Cp", "note": "No temperature can be given in rev-vdW-DF2, r²SCAN+rVV10, optB88-vdW and RPBE. As the precursor lands, a ligand already lets go of much of its hold on the metal, so its binding includes that, and its first barriers aren't those of the whole molecule. Whether a search finds such a form is partly chance, and can make similar precursors' binding differ by over 2 eV. The precursor's carbon has no sink in the model's main runs, so any that stays shuts the face, and limits the growth by assumption. A lack of deposition by the precursor alone, or a window's upper end, is therefore no sign that it's stable. In the other limit, if its carbon can also become graphite with no barrier, which may be too easy, the precursor alone first goes on depositing at 475 °C in rev-vdW-DF2. Only bare C atoms and chains become graphite, so any other fragments can jam the face, and delay that by over 100 K. Near or below the simulated amounts of CH3*, DFT's layers rebuild the face or react, so their saturation is unsure, and a real face may go on reacting."}, {"member": "Cu(acac)2", "note": "No temperature can be given in rev-vdW-DF2, r²SCAN+rVV10 and optB88-vdW. Any metal from the precursor by itself grows at this compound face's rates, though it would soon cover the face, so such growth may be false. As the precursor lands, a ligand already lets go of much of its hold on the metal, so its binding includes that, and its first barriers aren't those of the whole molecule. Whether a search finds such a form is partly chance, and can make similar precursors' binding differ by over 2 eV. The precursor's carbon has no sink in the model's main runs, so any that stays shuts the face, and limits the growth by assumption. A lack of deposition by the precursor alone, or a window's upper end, is therefore no sign that it's stable. In the other limit, if its carbon can also become graphite with no barrier, which may be too easy, the precursor alone still stops up to 650 °C in rev-vdW-DF2. Other residues, or fragments that don't reach bare C, can still shut the face, so that is no sign of stability either. Near or below the simulated amounts of O*, DFT's layers rebuild the face or react, so their saturation is unsure, and a real face may go on reacting.", "RPBE": 923.0}, {"member": "Cu(dmap)2", "note": "With shared crowding, 548 K. Any metal from the precursor by itself grows at this compound face's rates, though it would soon cover the face, so such growth may be false. As the precursor lands, a ligand already lets go of much of its hold on the metal, so its binding includes that, and its first barriers aren't those of the whole molecule. Whether a search finds such a form is partly chance, and can make similar precursors' binding differ by over 2 eV. The precursor's carbon has no sink in the model's main runs, so any that stays shuts the face, and limits the growth by assumption. A lack of deposition by the precursor alone, or a window's upper end, is therefore no sign that it's stable. In the other limit, if its carbon can also become graphite with no barrier, which may be too easy, the precursor alone first goes on depositing at 175 °C in rev-vdW-DF2. Only bare C atoms and chains become graphite, so any other fragments can jam the face, and delay that by over 100 K. Near or below the simulated amounts of CH3* and O*, DFT's layers rebuild the face or react, so their saturation is unsure, and a real face may go on reacting.", "rev-vdW-DF2": 448.0, "r²SCAN+rVV10": 473.0, "optB88-vdW": 473.0, "RPBE": 473.0}, {"member": "Cu(hfac)(cod)", "note": "No temperature can be given in rev-vdW-DF2, r²SCAN+rVV10, optB88-vdW and RPBE. As the precursor lands, a ligand already lets go of much of its hold on the metal, so its binding includes that, and its first barriers aren't those of the whole molecule. Whether a search finds such a form is partly chance, and can make similar precursors' binding differ by over 2 eV. The precursor's carbon has no sink in the model's main runs, so any that stays shuts the face, and limits the growth by assumption. A lack of deposition by the precursor alone, or a window's upper end, is therefore no sign that it's stable. In the other limit, if its carbon can also become graphite with no barrier, which may be too easy, the precursor alone still stops up to 650 °C in rev-vdW-DF2. Other residues, or fragments that don't reach bare C, can still shut the face, so that is no sign of stability either. Near or below the simulated amounts of F* and O*, DFT's layers rebuild the face or react, so their saturation is unsure, and a real face may go on reacting."}, {"member": "Cu(hfac)(vtms)", "note": "No temperature can be given in rev-vdW-DF2, r²SCAN+rVV10, optB88-vdW and RPBE. As the precursor lands, a ligand already lets go of much of its hold on the metal, so its binding includes that, and its first barriers aren't those of the whole molecule. Whether a search finds such a form is partly chance, and can make similar precursors' binding differ by over 2 eV. The precursor's carbon has no sink in the model's main runs, so any that stays shuts the face, and limits the growth by assumption. A lack of deposition by the precursor alone, or a window's upper end, is therefore no sign that it's stable. In the other limit, if its carbon can also become graphite with no barrier, which may be too easy, the precursor alone still stops up to 650 °C in rev-vdW-DF2. Other residues, or fragments that don't reach bare C, can still shut the face, so that is no sign of stability either. Near or below the simulated amounts of F* and O*, DFT's layers rebuild the face or react, so their saturation is unsure, and a real face may go on reacting."}, {"member": "Cu(hfac)2", "note": "No temperature can be given in rev-vdW-DF2, r²SCAN+rVV10, optB88-vdW and RPBE. As the precursor lands, a ligand already lets go of much of its hold on the metal, so its binding includes that, and its first barriers aren't those of the whole molecule. Whether a search finds such a form is partly chance, and can make similar precursors' binding differ by over 2 eV. The precursor's carbon has no sink in the model's main runs, so any that stays shuts the face, and limits the growth by assumption. A lack of deposition by the precursor alone, or a window's upper end, is therefore no sign that it's stable. In the other limit, if its carbon can also become graphite with no barrier, which may be too easy, the precursor alone still stops up to 650 °C in rev-vdW-DF2. Other residues, or fragments that don't reach bare C, can still shut the face, so that is no sign of stability either. Near or below the simulated amounts of F* and O*, DFT's layers rebuild the face or react, so their saturation is unsure, and a real face may go on reacting."}, {"member": "[Cu(Me-amd)]2", "note": "Any metal from the precursor by itself grows at this compound face's rates, though it would soon cover the face, so such growth may be false. At 325 °C in rev-vdW-DF2 the deposit rises in step with the precursor's dose, though the precursor alone deposits almost nothing. That run has only the shared steps, and may crowd the precursor's own O, N or Si differently, so either result may be false. As the precursor lands, a ligand already lets go of much of its hold on the metal, so its binding includes that, and its first barriers aren't those of the whole molecule. Whether a search finds such a form is partly chance, and can make similar precursors' binding differ by over 2 eV. The precursor's carbon has no sink in the model's main runs, so any that stays shuts the face, and limits the growth by assumption. A lack of deposition by the precursor alone, or a window's upper end, is therefore no sign that it's stable. In the other limit, if its carbon can also become graphite with no barrier, which may be too easy, the precursor alone first goes on depositing at 225 °C in rev-vdW-DF2. Only bare C atoms and chains become graphite, so any other fragments can jam the face, and delay that by over 100 K. Near or below the simulated amounts of CH3*, DFT's layers rebuild the face or react, so their saturation is unsure, and a real face may go on reacting.", "rev-vdW-DF2": 498.0, "r²SCAN+rVV10": 548.0, "optB88-vdW": 498.0, "RPBE": 523.0}, {"member": "[Cu(iPr-amd)]2", "note": "Any metal from the precursor by itself grows at this compound face's rates, though it would soon cover the face, so such growth may be false. As the precursor lands, a ligand already lets go of much of its hold on the metal, so its binding includes that, and its first barriers aren't those of the whole molecule. Whether a search finds such a form is partly chance, and can make similar precursors' binding differ by over 2 eV. The precursor's carbon has no sink in the model's main runs, so any that stays shuts the face, and limits the growth by assumption. A lack of deposition by the precursor alone, or a window's upper end, is therefore no sign that it's stable. In the other limit, if its carbon can also become graphite with no barrier, which may be too easy, the precursor alone first goes on depositing at 525 °C in rev-vdW-DF2. Only bare C atoms and chains become graphite, so any other fragments can jam the face, and delay that by over 100 K. Near or below the simulated amounts of CH3*, DFT's layers rebuild the face or react, so their saturation is unsure, and a real face may go on reacting.", "rev-vdW-DF2": 823.0, "r²SCAN+rVV10": 823.0, "optB88-vdW": 848.0, "RPBE": 723.0}, {"member": "[CuCl]3", "note": "None up to 923 K in RPBE. For this halide the functionals may err downhill. rev-vdW-DF2's enthalpy of 1/4 [CuCl]4(g) → Cu(s) + 1/2 Cl2(g) at 25 °C is 0.72 eV, 28% under ωB97M-V's 1.00 (which uses the metal's measured sublimation), and optB88-vdW's is near it. So their growth, above all by the precursor alone, may be false or begin too cold. Any metal from the precursor by itself grows at this compound face's rates, though it would soon cover the face, so such growth may be false. In rev-vdW-DF2 CuCl's dose is over 10,000 times its vapour pressure at 50 °C, so it would probably just condense there. The model doesn't let it, so any growth there may be false. Near or below the simulated amounts of Cl*, DFT's layers rebuild the face or react, so their saturation is unsure, and a real face may go on reacting.", "rev-vdW-DF2": 748.0, "r²SCAN+rVV10": 798.0, "optB88-vdW": 798.0}, {"member": "[CuI]3", "note": "For this halide the functionals may err downhill. rev-vdW-DF2's enthalpy of 1/4 [CuI]4(g) → Cu(s) + 1/2 I2(g) at 25 °C is 0.16 eV, 62% under ωB97M-V's 0.42 (which uses the metal's measured sublimation), and optB88-vdW's is near it. So their growth, above all by the precursor alone, may be false or begin too cold. Any metal from the precursor by itself grows at this compound face's rates, though it would soon cover the face, so such growth may be false. In rev-vdW-DF2 CuI's dose is over 10,000 times its vapour pressure at 50 to 175 °C, so it would probably just condense there. The model doesn't let it, so any growth there may be false.", "rev-vdW-DF2": 348.0, "r²SCAN+rVV10": 398.0, "optB88-vdW": 373.0, "RPBE": 498.0}], "agreement": {"margin": 25.0, "all methods but RPBE": {"on_each_member's_sign": {"agree": 5, "disagree": 0}, "on_each_pair's_order": {"agree": 8, "disagree": 0, "too_close_to_tell": 2}}, "all methods": {"on_each_member's_sign": {"agree": 5, "disagree": 0}, "on_each_pair's_order": {"agree": 6, "disagree": 0, "too_close_to_tell": 4}}, "r²SCAN+rVV10 against rev-vdW-DF2": {"on_each_member's_sign": {"agree": 5, "disagree": 0}, "on_each_pair's_order": {"agree": 9, "disagree": 0, "too_close_to_tell": 1}, "mean_difference": 35.0, "mean_absolute_difference_as_percent_of_the_mean_size": 6.1, "mean_absolute_difference_in_changes_between_members_as_percent_of_their_mean_size": 10.0}, "optB88-vdW against rev-vdW-DF2": {"on_each_member's_sign": {"agree": 5, "disagree": 0}, "on_each_pair's_order": {"agree": 9, "disagree": 0, "too_close_to_tell": 1}, "mean_difference": 25.0, "mean_absolute_difference_as_percent_of_the_mean_size": 4.4, "mean_absolute_difference_in_changes_between_members_as_percent_of_their_mean_size": 8.0}, "RPBE against rev-vdW-DF2": {"on_each_member's_sign": {"agree": 4, "disagree": 0}, "on_each_pair's_order": {"agree": 4, "disagree": 0, "too_close_to_tell": 2}, "mean_difference": 25.0, "mean_absolute_difference_as_percent_of_the_mean_size": 14.2, "mean_absolute_difference_in_changes_between_members_as_percent_of_their_mean_size": 50.8}}}, {"quantity": "the lowest temperature at which one dose of the precursor by itself leaves a C atom a nm² in broken ligands, in K", "methods_and_checks": ["Our own mean-field simulations of thermal ALD on one face of the film, every 25 °C from 50 to 650 °C, with rate constants from plane-wave DFT: rev-vdW-DF2's structures and vibrations, and each functional's single points. Doses are 10 Pa of the precursor for 2 s and 100 Pa of each co-reactant for 10 s. optB88-vdW is close kin to rev-vdW-DF2, and RPBE has no dispersion, which can give a molecule a false barrier to landing. The model has only the film's own surface and buries free carbon only where a quantity says so, so it can miss the decomposition that ends a real window. It assumes that by-products never return, so that an uphill cycle can run, that a dose of Si or B limits itself, and that just one layer of a compound film can react in a cycle, and mixes freely. It also assumes that H and a co-reactant's own species don't crowd the precursor's, though in DFT's layers they do. Many windows rest on that, so a note gives rev-vdW-DF2's value with shared crowding where it differs. Each cycle has its own list of steps, whose choice can change a carbon-bearing precursor's growth hundreds of times, and decide whether there is any. A full layer can jam, since a step's products need their whole size in it, which can give a false lack of growth. Growth can be very sensitive to those sizes: making one residue 7% smaller cut one cycle's a hundredfold, and giving fragments that differ only in H their own sizes, in place of one, moved some onsets by over 200 K, in several functionals alike. Growth counts as the film's where it's near its composition, the precursor doesn't go on depositing with its residues, and no one foreign solid stays favoured, with over one atom a nm² of its foreign elements on the face, through all the doses (in unlimited growth, the precursor's) of the last cycle, or of most of the last ones where they swing. One usually is after some dose, so a real film may be impure. Growth doesn't count as self-limited where a longer dose of the precursor, or of a co-reactant with Al or Zn, was found to raise the deposit steeply, to several layers. All four functionals put every checked deposition from a halide, a carbonyl or RuO4 too far uphill, by about half of its enthalpy's mean size, so a lack of growth, or etching, may be false even where they agree. This model missed our pass mark against published processes (70% of each outcome right, and temperatures within 50 K, better than guessing their median and 75% in order). So did an earlier version, whose cases guided its changes. It ran at its own doses, on flat faces, and is fitted to no case, but wasn't built blind to any. Growth counted, self-limited or not, at any temperature that the paper tried, unless one foreign solid stayed favoured. The figures are rev-vdW-DF2's. Its new cases are too few for a pass. Of 6 processes that grew the metal, it grew it in 3, but all of those are just old cases with one more dose. In 6 that grew an oxide or a nitride, it grew no metal, but nothing else either. For 7 precursors, its temperatures of decomposition were a mean 219 K from the published ones (42% of the absolute temperature; +162 K with its sign), or 120 K (23%; +40 K) if their carbon can become graphite, against 85 K for guessing their median. Many of the published ones are only upper bounds, and one is disputed. On the old cases, which are no test of the changes, it grew the metal in 19 of the 24 that did (RPBE in 4, and rev-vdW-DF2 in 2 if every adsorbate crowds every other), and wrongly in 3 of the 11 that didn't. It was off by 78 K (16%; +58 K) in 18 lowest reported temperatures of growth, against 47 K for guessing, and by 267 K (50%; +255 K) in 8 of decomposition, or 126 K (24%; +37 K) with graphite, against 86 K. Temperatures outside 50 to 650 °C count as those ends, and without graphite 9 of the 15 precursors didn't decompose below 650 °C. Most of the processes that grew the metal burn the ligands of Ru, Rh or Ir, and none confirms the model's growth from a chloride, or of a silicide or an aluminide. The model also missed our pass mark on published processes for Co, Cu, Ni, Pt, W and four nitrides, with no silicide or aluminide among them. They were listed beforehand, but the model was then changed after runs on closely related cycles, and a few weren't calculated. In rev-vdW-DF2 it grew the metal in 13 of 15 that did (7 if every adsorbate crowds every other, and 4 in RPBE), though two of those were only a Cu precursor's own decomposition. The count stayed at 13 until more of nitrogen's steps were added, which made it 14, but that came after these results had been seen, so the gain is no test. It grew the metal in just 2 of 12 more that had been set aside as poorer tests. It grew a conducting nitride in 2 of 10 that did, and only from 450 °C. Of 28 that gave an oxide, another nitride or nothing, it wrongly grew the conductor in 11 (4 with that crowding), and nothing in 14. With O₂ or O₃ as the only co-reactant, all 12 processes of Co, Cu, Ni and W really gave oxides, but it gave the metal in 7. It was off by a mean 122 K (23% of the absolute temperature; +89 K with its sign) in 11 lowest reported temperatures of growth, most of all on the nitrides, against 79 K for guessing their median. In 11 temperatures of decomposition, many only bounds and none on Cu or Ni, it was off by 264 K (51%; +264 K), or 135 K (26%; +84 K) with graphite, against 66 K. Those figures count as 650 °C the 2 that didn't grow below that, and the 7 that didn't decompose (1 with graphite)."], "members": [{"member": "Cu(P(CH3)3)(acac)", "note": "Perhaps lower in rev-vdW-DF2, r²SCAN+rVV10, optB88-vdW and RPBE. Any metal from the precursor by itself grows at this compound face's rates, though it would soon cover the face, so such growth may be false. The precursor's carbon has no sink in the model's main runs, so any that stays shuts the face, and limits the growth by assumption. A lack of deposition by the precursor alone, or a window's upper end, is therefore no sign that it's stable. In the other limit, if its carbon can also become graphite with no barrier, which may be too easy, the precursor alone still stops up to 650 °C in rev-vdW-DF2. Other residues, or fragments that don't reach bare C, can still shut the face, so that is no sign of stability either. Near or below the simulated amounts of O*, DFT's layers rebuild the face or react, so their saturation is unsure, and a real face may go on reacting.", "rev-vdW-DF2": 323.0, "r²SCAN+rVV10": 323.0, "optB88-vdW": 323.0, "RPBE": 323.0}, {"member": "Cu(P(CH3)3)Cp", "note": "With shared crowding, 498 K. As the precursor lands, a ligand already lets go of much of its hold on the metal, so its binding includes that, and its first barriers aren't those of the whole molecule. Whether a search finds such a form is partly chance, and can make similar precursors' binding differ by over 2 eV. The precursor's carbon has no sink in the model's main runs, so any that stays shuts the face, and limits the growth by assumption. A lack of deposition by the precursor alone, or a window's upper end, is therefore no sign that it's stable. In the other limit, if its carbon can also become graphite with no barrier, which may be too easy, the precursor alone first goes on depositing at 475 °C in rev-vdW-DF2. Only bare C atoms and chains become graphite, so any other fragments can jam the face, and delay that by over 100 K. Near or below the simulated amounts of CH3*, DFT's layers rebuild the face or react, so their saturation is unsure, and a real face may go on reacting.", "rev-vdW-DF2": 448.0, "r²SCAN+rVV10": 473.0, "optB88-vdW": 448.0, "RPBE": 448.0}, {"member": "Cu(acac)2", "note": "Perhaps lower in rev-vdW-DF2, r²SCAN+rVV10, optB88-vdW and RPBE. Any metal from the precursor by itself grows at this compound face's rates, though it would soon cover the face, so such growth may be false. As the precursor lands, a ligand already lets go of much of its hold on the metal, so its binding includes that, and its first barriers aren't those of the whole molecule. Whether a search finds such a form is partly chance, and can make similar precursors' binding differ by over 2 eV. The precursor's carbon has no sink in the model's main runs, so any that stays shuts the face, and limits the growth by assumption. A lack of deposition by the precursor alone, or a window's upper end, is therefore no sign that it's stable. In the other limit, if its carbon can also become graphite with no barrier, which may be too easy, the precursor alone still stops up to 650 °C in rev-vdW-DF2. Other residues, or fragments that don't reach bare C, can still shut the face, so that is no sign of stability either. Near or below the simulated amounts of O*, DFT's layers rebuild the face or react, so their saturation is unsure, and a real face may go on reacting.", "rev-vdW-DF2": 323.0, "r²SCAN+rVV10": 323.0, "optB88-vdW": 323.0, "RPBE": 323.0}, {"member": "Cu(dmap)2", "note": "None up to 923 K in RPBE. With shared crowding, 573 K. Any metal from the precursor by itself grows at this compound face's rates, though it would soon cover the face, so such growth may be false. As the precursor lands, a ligand already lets go of much of its hold on the metal, so its binding includes that, and its first barriers aren't those of the whole molecule. Whether a search finds such a form is partly chance, and can make similar precursors' binding differ by over 2 eV. The precursor's carbon has no sink in the model's main runs, so any that stays shuts the face, and limits the growth by assumption. A lack of deposition by the precursor alone, or a window's upper end, is therefore no sign that it's stable. In the other limit, if its carbon can also become graphite with no barrier, which may be too easy, the precursor alone first goes on depositing at 175 °C in rev-vdW-DF2. Only bare C atoms and chains become graphite, so any other fragments can jam the face, and delay that by over 100 K. Near or below the simulated amounts of CH3* and O*, DFT's layers rebuild the face or react, so their saturation is unsure, and a real face may go on reacting.", "rev-vdW-DF2": 523.0, "r²SCAN+rVV10": 523.0, "optB88-vdW": 523.0}, {"member": "Cu(hfac)(cod)", "note": "Perhaps lower in rev-vdW-DF2, r²SCAN+rVV10, optB88-vdW and RPBE. As the precursor lands, a ligand already lets go of much of its hold on the metal, so its binding includes that, and its first barriers aren't those of the whole molecule. Whether a search finds such a form is partly chance, and can make similar precursors' binding differ by over 2 eV. The precursor's carbon has no sink in the model's main runs, so any that stays shuts the face, and limits the growth by assumption. A lack of deposition by the precursor alone, or a window's upper end, is therefore no sign that it's stable. In the other limit, if its carbon can also become graphite with no barrier, which may be too easy, the precursor alone still stops up to 650 °C in rev-vdW-DF2. Other residues, or fragments that don't reach bare C, can still shut the face, so that is no sign of stability either. Near or below the simulated amounts of F* and O*, DFT's layers rebuild the face or react, so their saturation is unsure, and a real face may go on reacting.", "rev-vdW-DF2": 323.0, "r²SCAN+rVV10": 323.0, "optB88-vdW": 323.0, "RPBE": 323.0}, {"member": "Cu(hfac)(vtms)", "note": "Perhaps lower in rev-vdW-DF2, r²SCAN+rVV10, optB88-vdW and RPBE. As the precursor lands, a ligand already lets go of much of its hold on the metal, so its binding includes that, and its first barriers aren't those of the whole molecule. Whether a search finds such a form is partly chance, and can make similar precursors' binding differ by over 2 eV. The precursor's carbon has no sink in the model's main runs, so any that stays shuts the face, and limits the growth by assumption. A lack of deposition by the precursor alone, or a window's upper end, is therefore no sign that it's stable. In the other limit, if its carbon can also become graphite with no barrier, which may be too easy, the precursor alone still stops up to 650 °C in rev-vdW-DF2. Other residues, or fragments that don't reach bare C, can still shut the face, so that is no sign of stability either. Near or below the simulated amounts of F* and O*, DFT's layers rebuild the face or react, so their saturation is unsure, and a real face may go on reacting.", "rev-vdW-DF2": 323.0, "r²SCAN+rVV10": 323.0, "optB88-vdW": 323.0, "RPBE": 323.0}, {"member": "Cu(hfac)2", "note": "Perhaps lower in rev-vdW-DF2, r²SCAN+rVV10, optB88-vdW and RPBE. As the precursor lands, a ligand already lets go of much of its hold on the metal, so its binding includes that, and its first barriers aren't those of the whole molecule. Whether a search finds such a form is partly chance, and can make similar precursors' binding differ by over 2 eV. The precursor's carbon has no sink in the model's main runs, so any that stays shuts the face, and limits the growth by assumption. A lack of deposition by the precursor alone, or a window's upper end, is therefore no sign that it's stable. In the other limit, if its carbon can also become graphite with no barrier, which may be too easy, the precursor alone still stops up to 650 °C in rev-vdW-DF2. Other residues, or fragments that don't reach bare C, can still shut the face, so that is no sign of stability either. Near or below the simulated amounts of F* and O*, DFT's layers rebuild the face or react, so their saturation is unsure, and a real face may go on reacting.", "rev-vdW-DF2": 323.0, "r²SCAN+rVV10": 323.0, "optB88-vdW": 323.0, "RPBE": 323.0}, {"member": "[Cu(Me-amd)]2", "note": "None up to 923 K in RPBE. With shared crowding, 498 K. Any metal from the precursor by itself grows at this compound face's rates, though it would soon cover the face, so such growth may be false. At 325 °C in rev-vdW-DF2 the deposit rises in step with the precursor's dose, though the precursor alone deposits almost nothing. That run has only the shared steps, and may crowd the precursor's own O, N or Si differently, so either result may be false. As the precursor lands, a ligand already lets go of much of its hold on the metal, so its binding includes that, and its first barriers aren't those of the whole molecule. Whether a search finds such a form is partly chance, and can make similar precursors' binding differ by over 2 eV. The precursor's carbon has no sink in the model's main runs, so any that stays shuts the face, and limits the growth by assumption. A lack of deposition by the precursor alone, or a window's upper end, is therefore no sign that it's stable. In the other limit, if its carbon can also become graphite with no barrier, which may be too easy, the precursor alone first goes on depositing at 225 °C in rev-vdW-DF2. Only bare C atoms and chains become graphite, so any other fragments can jam the face, and delay that by over 100 K. Near or below the simulated amounts of CH3*, DFT's layers rebuild the face or react, so their saturation is unsure, and a real face may go on reacting.", "rev-vdW-DF2": 523.0, "r²SCAN+rVV10": 573.0, "optB88-vdW": 498.0}, {"member": "[Cu(iPr-amd)]2", "note": "Any metal from the precursor by itself grows at this compound face's rates, though it would soon cover the face, so such growth may be false. As the precursor lands, a ligand already lets go of much of its hold on the metal, so its binding includes that, and its first barriers aren't those of the whole molecule. Whether a search finds such a form is partly chance, and can make similar precursors' binding differ by over 2 eV. The precursor's carbon has no sink in the model's main runs, so any that stays shuts the face, and limits the growth by assumption. A lack of deposition by the precursor alone, or a window's upper end, is therefore no sign that it's stable. In the other limit, if its carbon can also become graphite with no barrier, which may be too easy, the precursor alone first goes on depositing at 525 °C in rev-vdW-DF2. Only bare C atoms and chains become graphite, so any other fragments can jam the face, and delay that by over 100 K. Near or below the simulated amounts of CH3*, DFT's layers rebuild the face or react, so their saturation is unsure, and a real face may go on reacting.", "rev-vdW-DF2": 373.0, "r²SCAN+rVV10": 373.0, "optB88-vdW": 348.0, "RPBE": 498.0}], "agreement": {"margin": 25.0, "all methods but RPBE": {"on_each_member's_sign": {"agree": 9, "disagree": 0}, "on_each_pair's_order": {"agree": 20, "disagree": 0, "too_close_to_tell": 16}}, "all methods": {"on_each_member's_sign": {"agree": 9, "disagree": 0}, "on_each_pair's_order": {"agree": 19, "disagree": 1, "too_close_to_tell": 16}}, "r²SCAN+rVV10 against rev-vdW-DF2": {"on_each_member's_sign": {"agree": 9, "disagree": 0}, "on_each_pair's_order": {"agree": 25, "disagree": 0, "too_close_to_tell": 11}, "mean_difference": 8.33, "mean_absolute_difference_as_percent_of_the_mean_size": 2.2, "mean_absolute_difference_in_changes_between_members_as_percent_of_their_mean_size": 16.2}, "optB88-vdW against rev-vdW-DF2": {"on_each_member's_sign": {"agree": 9, "disagree": 0}, "on_each_pair's_order": {"agree": 20, "disagree": 0, "too_close_to_tell": 16}, "mean_difference": -5.56, "mean_absolute_difference_as_percent_of_the_mean_size": 1.4, "mean_absolute_difference_in_changes_between_members_as_percent_of_their_mean_size": 10.3}, "RPBE against rev-vdW-DF2": {"on_each_member's_sign": {"agree": 7, "disagree": 0}, "on_each_pair's_order": {"agree": 10, "disagree": 1, "too_close_to_tell": 10}, "mean_difference": 17.9, "mean_absolute_difference_as_percent_of_the_mean_size": 5.1, "mean_absolute_difference_in_changes_between_members_as_percent_of_their_mean_size": 78.9}}}, {"quantity": "the lowest temperature at which the precursor by itself goes on depositing if its carbon can also become graphite with no barrier, in K", "methods_and_checks": ["Our own mean-field simulations of thermal ALD on one face of the film, every 25 °C from 50 to 650 °C, with rate constants from plane-wave DFT: rev-vdW-DF2's structures and vibrations, and each functional's single points. Doses are 10 Pa of the precursor for 2 s and 100 Pa of each co-reactant for 10 s. optB88-vdW is close kin to rev-vdW-DF2, and RPBE has no dispersion, which can give a molecule a false barrier to landing. The model has only the film's own surface and buries free carbon only where a quantity says so, so it can miss the decomposition that ends a real window. It assumes that by-products never return, so that an uphill cycle can run, that a dose of Si or B limits itself, and that just one layer of a compound film can react in a cycle, and mixes freely. It also assumes that H and a co-reactant's own species don't crowd the precursor's, though in DFT's layers they do. Many windows rest on that, so a note gives rev-vdW-DF2's value with shared crowding where it differs. Each cycle has its own list of steps, whose choice can change a carbon-bearing precursor's growth hundreds of times, and decide whether there is any. A full layer can jam, since a step's products need their whole size in it, which can give a false lack of growth. Growth can be very sensitive to those sizes: making one residue 7% smaller cut one cycle's a hundredfold, and giving fragments that differ only in H their own sizes, in place of one, moved some onsets by over 200 K, in several functionals alike. Growth counts as the film's where it's near its composition, the precursor doesn't go on depositing with its residues, and no one foreign solid stays favoured, with over one atom a nm² of its foreign elements on the face, through all the doses (in unlimited growth, the precursor's) of the last cycle, or of most of the last ones where they swing. One usually is after some dose, so a real film may be impure. Growth doesn't count as self-limited where a longer dose of the precursor, or of a co-reactant with Al or Zn, was found to raise the deposit steeply, to several layers. All four functionals put every checked deposition from a halide, a carbonyl or RuO4 too far uphill, by about half of its enthalpy's mean size, so a lack of growth, or etching, may be false even where they agree. This model missed our pass mark against published processes (70% of each outcome right, and temperatures within 50 K, better than guessing their median and 75% in order). So did an earlier version, whose cases guided its changes. It ran at its own doses, on flat faces, and is fitted to no case, but wasn't built blind to any. Growth counted, self-limited or not, at any temperature that the paper tried, unless one foreign solid stayed favoured. The figures are rev-vdW-DF2's. Its new cases are too few for a pass. Of 6 processes that grew the metal, it grew it in 3, but all of those are just old cases with one more dose. In 6 that grew an oxide or a nitride, it grew no metal, but nothing else either. For 7 precursors, its temperatures of decomposition were a mean 219 K from the published ones (42% of the absolute temperature; +162 K with its sign), or 120 K (23%; +40 K) if their carbon can become graphite, against 85 K for guessing their median. Many of the published ones are only upper bounds, and one is disputed. On the old cases, which are no test of the changes, it grew the metal in 19 of the 24 that did (RPBE in 4, and rev-vdW-DF2 in 2 if every adsorbate crowds every other), and wrongly in 3 of the 11 that didn't. It was off by 78 K (16%; +58 K) in 18 lowest reported temperatures of growth, against 47 K for guessing, and by 267 K (50%; +255 K) in 8 of decomposition, or 126 K (24%; +37 K) with graphite, against 86 K. Temperatures outside 50 to 650 °C count as those ends, and without graphite 9 of the 15 precursors didn't decompose below 650 °C. Most of the processes that grew the metal burn the ligands of Ru, Rh or Ir, and none confirms the model's growth from a chloride, or of a silicide or an aluminide. The model also missed our pass mark on published processes for Co, Cu, Ni, Pt, W and four nitrides, with no silicide or aluminide among them. They were listed beforehand, but the model was then changed after runs on closely related cycles, and a few weren't calculated. In rev-vdW-DF2 it grew the metal in 13 of 15 that did (7 if every adsorbate crowds every other, and 4 in RPBE), though two of those were only a Cu precursor's own decomposition. The count stayed at 13 until more of nitrogen's steps were added, which made it 14, but that came after these results had been seen, so the gain is no test. It grew the metal in just 2 of 12 more that had been set aside as poorer tests. It grew a conducting nitride in 2 of 10 that did, and only from 450 °C. Of 28 that gave an oxide, another nitride or nothing, it wrongly grew the conductor in 11 (4 with that crowding), and nothing in 14. With O₂ or O₃ as the only co-reactant, all 12 processes of Co, Cu, Ni and W really gave oxides, but it gave the metal in 7. It was off by a mean 122 K (23% of the absolute temperature; +89 K with its sign) in 11 lowest reported temperatures of growth, most of all on the nitrides, against 79 K for guessing their median. In 11 temperatures of decomposition, many only bounds and none on Cu or Ni, it was off by 264 K (51%; +264 K), or 135 K (26%; +84 K) with graphite, against 66 K. Those figures count as 650 °C the 2 that didn't grow below that, and the 7 that didn't decompose (1 with graphite)."], "members": [{"member": "Cu(P(CH3)3)(acac)", "note": "No temperature can be given in rev-vdW-DF2, r²SCAN+rVV10, optB88-vdW and RPBE. Any metal from the precursor by itself grows at this compound face's rates, though it would soon cover the face, so such growth may be false. The precursor's carbon has no sink in the model's main runs, so any that stays shuts the face, and limits the growth by assumption. A lack of deposition by the precursor alone, or a window's upper end, is therefore no sign that it's stable. In the other limit, if its carbon can also become graphite with no barrier, which may be too easy, the precursor alone still stops up to 650 °C in rev-vdW-DF2. Other residues, or fragments that don't reach bare C, can still shut the face, so that is no sign of stability either. Near or below the simulated amounts of O*, DFT's layers rebuild the face or react, so their saturation is unsure, and a real face may go on reacting."}, {"member": "Cu(P(CH3)3)Cp", "note": "With shared crowding, 773 K. As the precursor lands, a ligand already lets go of much of its hold on the metal, so its binding includes that, and its first barriers aren't those of the whole molecule. Whether a search finds such a form is partly chance, and can make similar precursors' binding differ by over 2 eV. The precursor's carbon has no sink in the model's main runs, so any that stays shuts the face, and limits the growth by assumption. A lack of deposition by the precursor alone, or a window's upper end, is therefore no sign that it's stable. In the other limit, if its carbon can also become graphite with no barrier, which may be too easy, the precursor alone first goes on depositing at 475 °C in rev-vdW-DF2. Only bare C atoms and chains become graphite, so any other fragments can jam the face, and delay that by over 100 K. Near or below the simulated amounts of CH3*, DFT's layers rebuild the face or react, so their saturation is unsure, and a real face may go on reacting.", "rev-vdW-DF2": 748.0, "r²SCAN+rVV10": 773.0, "optB88-vdW": 748.0, "RPBE": 798.0}, {"member": "Cu(acac)2", "note": "No temperature can be given in rev-vdW-DF2, r²SCAN+rVV10, optB88-vdW and RPBE. Any metal from the precursor by itself grows at this compound face's rates, though it would soon cover the face, so such growth may be false. As the precursor lands, a ligand already lets go of much of its hold on the metal, so its binding includes that, and its first barriers aren't those of the whole molecule. Whether a search finds such a form is partly chance, and can make similar precursors' binding differ by over 2 eV. The precursor's carbon has no sink in the model's main runs, so any that stays shuts the face, and limits the growth by assumption. A lack of deposition by the precursor alone, or a window's upper end, is therefore no sign that it's stable. In the other limit, if its carbon can also become graphite with no barrier, which may be too easy, the precursor alone still stops up to 650 °C in rev-vdW-DF2. Other residues, or fragments that don't reach bare C, can still shut the face, so that is no sign of stability either. Near or below the simulated amounts of O*, DFT's layers rebuild the face or react, so their saturation is unsure, and a real face may go on reacting."}, {"member": "Cu(dmap)2", "note": "With shared crowding, 548 K. Any metal from the precursor by itself grows at this compound face's rates, though it would soon cover the face, so such growth may be false. As the precursor lands, a ligand already lets go of much of its hold on the metal, so its binding includes that, and its first barriers aren't those of the whole molecule. Whether a search finds such a form is partly chance, and can make similar precursors' binding differ by over 2 eV. The precursor's carbon has no sink in the model's main runs, so any that stays shuts the face, and limits the growth by assumption. A lack of deposition by the precursor alone, or a window's upper end, is therefore no sign that it's stable. In the other limit, if its carbon can also become graphite with no barrier, which may be too easy, the precursor alone first goes on depositing at 175 °C in rev-vdW-DF2. Only bare C atoms and chains become graphite, so any other fragments can jam the face, and delay that by over 100 K. Near or below the simulated amounts of CH3* and O*, DFT's layers rebuild the face or react, so their saturation is unsure, and a real face may go on reacting.", "rev-vdW-DF2": 448.0, "r²SCAN+rVV10": 473.0, "optB88-vdW": 473.0, "RPBE": 473.0}, {"member": "Cu(hfac)(cod)", "note": "No temperature can be given in rev-vdW-DF2, r²SCAN+rVV10, optB88-vdW and RPBE. As the precursor lands, a ligand already lets go of much of its hold on the metal, so its binding includes that, and its first barriers aren't those of the whole molecule. Whether a search finds such a form is partly chance, and can make similar precursors' binding differ by over 2 eV. The precursor's carbon has no sink in the model's main runs, so any that stays shuts the face, and limits the growth by assumption. A lack of deposition by the precursor alone, or a window's upper end, is therefore no sign that it's stable. In the other limit, if its carbon can also become graphite with no barrier, which may be too easy, the precursor alone still stops up to 650 °C in rev-vdW-DF2. Other residues, or fragments that don't reach bare C, can still shut the face, so that is no sign of stability either. Near or below the simulated amounts of F* and O*, DFT's layers rebuild the face or react, so their saturation is unsure, and a real face may go on reacting."}, {"member": "Cu(hfac)(vtms)", "note": "No temperature can be given in rev-vdW-DF2, r²SCAN+rVV10, optB88-vdW and RPBE. As the precursor lands, a ligand already lets go of much of its hold on the metal, so its binding includes that, and its first barriers aren't those of the whole molecule. Whether a search finds such a form is partly chance, and can make similar precursors' binding differ by over 2 eV. The precursor's carbon has no sink in the model's main runs, so any that stays shuts the face, and limits the growth by assumption. A lack of deposition by the precursor alone, or a window's upper end, is therefore no sign that it's stable. In the other limit, if its carbon can also become graphite with no barrier, which may be too easy, the precursor alone still stops up to 650 °C in rev-vdW-DF2. Other residues, or fragments that don't reach bare C, can still shut the face, so that is no sign of stability either. Near or below the simulated amounts of F* and O*, DFT's layers rebuild the face or react, so their saturation is unsure, and a real face may go on reacting."}, {"member": "Cu(hfac)2", "note": "No temperature can be given in rev-vdW-DF2, r²SCAN+rVV10, optB88-vdW and RPBE. As the precursor lands, a ligand already lets go of much of its hold on the metal, so its binding includes that, and its first barriers aren't those of the whole molecule. Whether a search finds such a form is partly chance, and can make similar precursors' binding differ by over 2 eV. The precursor's carbon has no sink in the model's main runs, so any that stays shuts the face, and limits the growth by assumption. A lack of deposition by the precursor alone, or a window's upper end, is therefore no sign that it's stable. In the other limit, if its carbon can also become graphite with no barrier, which may be too easy, the precursor alone still stops up to 650 °C in rev-vdW-DF2. Other residues, or fragments that don't reach bare C, can still shut the face, so that is no sign of stability either. Near or below the simulated amounts of F* and O*, DFT's layers rebuild the face or react, so their saturation is unsure, and a real face may go on reacting."}, {"member": "[Cu(Me-amd)]2", "note": "Any metal from the precursor by itself grows at this compound face's rates, though it would soon cover the face, so such growth may be false. At 325 °C in rev-vdW-DF2 the deposit rises in step with the precursor's dose, though the precursor alone deposits almost nothing. That run has only the shared steps, and may crowd the precursor's own O, N or Si differently, so either result may be false. As the precursor lands, a ligand already lets go of much of its hold on the metal, so its binding includes that, and its first barriers aren't those of the whole molecule. Whether a search finds such a form is partly chance, and can make similar precursors' binding differ by over 2 eV. The precursor's carbon has no sink in the model's main runs, so any that stays shuts the face, and limits the growth by assumption. A lack of deposition by the precursor alone, or a window's upper end, is therefore no sign that it's stable. In the other limit, if its carbon can also become graphite with no barrier, which may be too easy, the precursor alone first goes on depositing at 225 °C in rev-vdW-DF2. Only bare C atoms and chains become graphite, so any other fragments can jam the face, and delay that by over 100 K. Near or below the simulated amounts of CH3*, DFT's layers rebuild the face or react, so their saturation is unsure, and a real face may go on reacting.", "rev-vdW-DF2": 498.0, "r²SCAN+rVV10": 548.0, "optB88-vdW": 498.0, "RPBE": 523.0}, {"member": "[Cu(iPr-amd)]2", "note": "With shared crowding, 823 K. Any metal from the precursor by itself grows at this compound face's rates, though it would soon cover the face, so such growth may be false. As the precursor lands, a ligand already lets go of much of its hold on the metal, so its binding includes that, and its first barriers aren't those of the whole molecule. Whether a search finds such a form is partly chance, and can make similar precursors' binding differ by over 2 eV. The precursor's carbon has no sink in the model's main runs, so any that stays shuts the face, and limits the growth by assumption. A lack of deposition by the precursor alone, or a window's upper end, is therefore no sign that it's stable. In the other limit, if its carbon can also become graphite with no barrier, which may be too easy, the precursor alone first goes on depositing at 525 °C in rev-vdW-DF2. Only bare C atoms and chains become graphite, so any other fragments can jam the face, and delay that by over 100 K. Near or below the simulated amounts of CH3*, DFT's layers rebuild the face or react, so their saturation is unsure, and a real face may go on reacting.", "rev-vdW-DF2": 798.0, "r²SCAN+rVV10": 823.0, "optB88-vdW": 773.0, "RPBE": 723.0}], "agreement": {"margin": 25.0, "all methods but RPBE": {"on_each_member's_sign": {"agree": 4, "disagree": 0}, "on_each_pair's_order": {"agree": 4, "disagree": 0, "too_close_to_tell": 2}}, "all methods": {"on_each_member's_sign": {"agree": 4, "disagree": 0}, "on_each_pair's_order": {"agree": 4, "disagree": 1, "too_close_to_tell": 1}}, "r²SCAN+rVV10 against rev-vdW-DF2": {"on_each_member's_sign": {"agree": 4, "disagree": 0}, "on_each_pair's_order": {"agree": 6, "disagree": 0}, "mean_difference": 31.2, "mean_absolute_difference_as_percent_of_the_mean_size": 5.0, "mean_absolute_difference_in_changes_between_members_as_percent_of_their_mean_size": 5.8}, "optB88-vdW against rev-vdW-DF2": {"on_each_member's_sign": {"agree": 4, "disagree": 0}, "on_each_pair's_order": {"agree": 4, "disagree": 0, "too_close_to_tell": 2}, "mean_difference": 0.0, "mean_absolute_difference_as_percent_of_the_mean_size": 2.0, "mean_absolute_difference_in_changes_between_members_as_percent_of_their_mean_size": 11.5}, "RPBE against rev-vdW-DF2": {"on_each_member's_sign": {"agree": 4, "disagree": 0}, "on_each_pair's_order": {"agree": 5, "disagree": 1}, "mean_difference": 6.25, "mean_absolute_difference_as_percent_of_the_mean_size": 7.0, "mean_absolute_difference_in_changes_between_members_as_percent_of_their_mean_size": 28.8}}}, {"quantity": "the width of the film's window of self-limited growth up to 400 °C, in K (25 for each temperature in it)", "methods_and_checks": ["Our own mean-field simulations of thermal ALD on one face of the film, every 25 °C from 50 to 650 °C, with rate constants from plane-wave DFT: rev-vdW-DF2's structures and vibrations, and each functional's single points. Doses are 10 Pa of the precursor for 2 s and 100 Pa of each co-reactant for 10 s. optB88-vdW is close kin to rev-vdW-DF2, and RPBE has no dispersion, which can give a molecule a false barrier to landing. The model has only the film's own surface and buries free carbon only where a quantity says so, so it can miss the decomposition that ends a real window. It assumes that by-products never return, so that an uphill cycle can run, that a dose of Si or B limits itself, and that just one layer of a compound film can react in a cycle, and mixes freely. It also assumes that H and a co-reactant's own species don't crowd the precursor's, though in DFT's layers they do. Many windows rest on that, so a note gives rev-vdW-DF2's value with shared crowding where it differs. Each cycle has its own list of steps, whose choice can change a carbon-bearing precursor's growth hundreds of times, and decide whether there is any. A full layer can jam, since a step's products need their whole size in it, which can give a false lack of growth. Growth can be very sensitive to those sizes: making one residue 7% smaller cut one cycle's a hundredfold, and giving fragments that differ only in H their own sizes, in place of one, moved some onsets by over 200 K, in several functionals alike. Growth counts as the film's where it's near its composition, the precursor doesn't go on depositing with its residues, and no one foreign solid stays favoured, with over one atom a nm² of its foreign elements on the face, through all the doses (in unlimited growth, the precursor's) of the last cycle, or of most of the last ones where they swing. One usually is after some dose, so a real film may be impure. Growth doesn't count as self-limited where a longer dose of the precursor, or of a co-reactant with Al or Zn, was found to raise the deposit steeply, to several layers. All four functionals put every checked deposition from a halide, a carbonyl or RuO4 too far uphill, by about half of its enthalpy's mean size, so a lack of growth, or etching, may be false even where they agree. This model missed our pass mark against published processes (70% of each outcome right, and temperatures within 50 K, better than guessing their median and 75% in order). So did an earlier version, whose cases guided its changes. It ran at its own doses, on flat faces, and is fitted to no case, but wasn't built blind to any. Growth counted, self-limited or not, at any temperature that the paper tried, unless one foreign solid stayed favoured. The figures are rev-vdW-DF2's. Its new cases are too few for a pass. Of 6 processes that grew the metal, it grew it in 3, but all of those are just old cases with one more dose. In 6 that grew an oxide or a nitride, it grew no metal, but nothing else either. For 7 precursors, its temperatures of decomposition were a mean 219 K from the published ones (42% of the absolute temperature; +162 K with its sign), or 120 K (23%; +40 K) if their carbon can become graphite, against 85 K for guessing their median. Many of the published ones are only upper bounds, and one is disputed. On the old cases, which are no test of the changes, it grew the metal in 19 of the 24 that did (RPBE in 4, and rev-vdW-DF2 in 2 if every adsorbate crowds every other), and wrongly in 3 of the 11 that didn't. It was off by 78 K (16%; +58 K) in 18 lowest reported temperatures of growth, against 47 K for guessing, and by 267 K (50%; +255 K) in 8 of decomposition, or 126 K (24%; +37 K) with graphite, against 86 K. Temperatures outside 50 to 650 °C count as those ends, and without graphite 9 of the 15 precursors didn't decompose below 650 °C. Most of the processes that grew the metal burn the ligands of Ru, Rh or Ir, and none confirms the model's growth from a chloride, or of a silicide or an aluminide. The model also missed our pass mark on published processes for Co, Cu, Ni, Pt, W and four nitrides, with no silicide or aluminide among them. They were listed beforehand, but the model was then changed after runs on closely related cycles, and a few weren't calculated. In rev-vdW-DF2 it grew the metal in 13 of 15 that did (7 if every adsorbate crowds every other, and 4 in RPBE), though two of those were only a Cu precursor's own decomposition. The count stayed at 13 until more of nitrogen's steps were added, which made it 14, but that came after these results had been seen, so the gain is no test. It grew the metal in just 2 of 12 more that had been set aside as poorer tests. It grew a conducting nitride in 2 of 10 that did, and only from 450 °C. Of 28 that gave an oxide, another nitride or nothing, it wrongly grew the conductor in 11 (4 with that crowding), and nothing in 14. With O₂ or O₃ as the only co-reactant, all 12 processes of Co, Cu, Ni and W really gave oxides, but it gave the metal in 7. It was off by a mean 122 K (23% of the absolute temperature; +89 K with its sign) in 11 lowest reported temperatures of growth, most of all on the nitrides, against 79 K for guessing their median. In 11 temperatures of decomposition, many only bounds and none on Cu or Ni, it was off by 264 K (51%; +264 K), or 135 K (26%; +84 K) with graphite, against 66 K. Those figures count as 650 °C the 2 that didn't grow below that, and the 7 that didn't decompose (1 with graphite)."], "members": [{"member": "Cu(P(CH3)3)(acac)", "note": "Any metal from the precursor by itself grows at this compound face's rates, though it would soon cover the face, so such growth may be false. The precursor's carbon has no sink in the model's main runs, so any that stays shuts the face, and limits the growth by assumption. A lack of deposition by the precursor alone, or a window's upper end, is therefore no sign that it's stable. In the other limit, if its carbon can also become graphite with no barrier, which may be too easy, the precursor alone still stops up to 650 °C in rev-vdW-DF2. Other residues, or fragments that don't reach bare C, can still shut the face, so that is no sign of stability either. Near or below the simulated amounts of O*, DFT's layers rebuild the face or react, so their saturation is unsure, and a real face may go on reacting.", "rev-vdW-DF2": 0.0, "r²SCAN+rVV10": 0.0, "optB88-vdW": 0.0, "RPBE": 0.0}, {"member": "Cu(P(CH3)3)Cp", "note": "As the precursor lands, a ligand already lets go of much of its hold on the metal, so its binding includes that, and its first barriers aren't those of the whole molecule. Whether a search finds such a form is partly chance, and can make similar precursors' binding differ by over 2 eV. The precursor's carbon has no sink in the model's main runs, so any that stays shuts the face, and limits the growth by assumption. A lack of deposition by the precursor alone, or a window's upper end, is therefore no sign that it's stable. In the other limit, if its carbon can also become graphite with no barrier, which may be too easy, the precursor alone first goes on depositing at 475 °C in rev-vdW-DF2. Only bare C atoms and chains become graphite, so any other fragments can jam the face, and delay that by over 100 K. At 325 to 350 °C in RPBE the cycles don't settle, but swing, and their mean is given. Such swings need the model's uniform layer, and may not be real. In rev-vdW-DF2 at 300 to 400 °C a dose converts or removes nearly all of the main solid in the one layer within reach, so with a deeper reach it might go on. Near or below the simulated amounts of CH3*, DFT's layers rebuild the face or react, so their saturation is unsure, and a real face may go on reacting.", "rev-vdW-DF2": 0.0, "r²SCAN+rVV10": 0.0, "optB88-vdW": 0.0, "RPBE": 0.0}, {"member": "Cu(acac)2", "note": "Any metal from the precursor by itself grows at this compound face's rates, though it would soon cover the face, so such growth may be false. As the precursor lands, a ligand already lets go of much of its hold on the metal, so its binding includes that, and its first barriers aren't those of the whole molecule. Whether a search finds such a form is partly chance, and can make similar precursors' binding differ by over 2 eV. The precursor's carbon has no sink in the model's main runs, so any that stays shuts the face, and limits the growth by assumption. A lack of deposition by the precursor alone, or a window's upper end, is therefore no sign that it's stable. In the other limit, if its carbon can also become graphite with no barrier, which may be too easy, the precursor alone still stops up to 650 °C in rev-vdW-DF2. Other residues, or fragments that don't reach bare C, can still shut the face, so that is no sign of stability either. Near or below the simulated amounts of O*, DFT's layers rebuild the face or react, so their saturation is unsure, and a real face may go on reacting.", "rev-vdW-DF2": 0.0, "r²SCAN+rVV10": 0.0, "optB88-vdW": 0.0, "RPBE": 0.0}, {"member": "Cu(dmap)2", "note": "Any metal from the precursor by itself grows at this compound face's rates, though it would soon cover the face, so such growth may be false. As the precursor lands, a ligand already lets go of much of its hold on the metal, so its binding includes that, and its first barriers aren't those of the whole molecule. Whether a search finds such a form is partly chance, and can make similar precursors' binding differ by over 2 eV. The precursor's carbon has no sink in the model's main runs, so any that stays shuts the face, and limits the growth by assumption. A lack of deposition by the precursor alone, or a window's upper end, is therefore no sign that it's stable. In the other limit, if its carbon can also become graphite with no barrier, which may be too easy, the precursor alone first goes on depositing at 175 °C in rev-vdW-DF2. Only bare C atoms and chains become graphite, so any other fragments can jam the face, and delay that by over 100 K. At 125 °C in RPBE, where no growth is given, Cu starts to deposit within 200 more cycles, though perhaps not as the pure film. A functional was run so long at one temperature at most, so growth may start late at others too. In rev-vdW-DF2 at 375 to 400 °C a dose converts or removes nearly all of the main solid in the one layer within reach, so with a deeper reach it might go on. Near or below the simulated amounts of CH3* and O*, DFT's layers rebuild the face or react, so their saturation is unsure, and a real face may go on reacting.", "rev-vdW-DF2": 0.0, "r²SCAN+rVV10": 25.0, "optB88-vdW": 0.0, "RPBE": 0.0}, {"member": "Cu(hfac)(cod)", "note": "As the precursor lands, a ligand already lets go of much of its hold on the metal, so its binding includes that, and its first barriers aren't those of the whole molecule. Whether a search finds such a form is partly chance, and can make similar precursors' binding differ by over 2 eV. The precursor's carbon has no sink in the model's main runs, so any that stays shuts the face, and limits the growth by assumption. A lack of deposition by the precursor alone, or a window's upper end, is therefore no sign that it's stable. In the other limit, if its carbon can also become graphite with no barrier, which may be too easy, the precursor alone still stops up to 650 °C in rev-vdW-DF2. Other residues, or fragments that don't reach bare C, can still shut the face, so that is no sign of stability either. Near or below the simulated amounts of F* and O*, DFT's layers rebuild the face or react, so their saturation is unsure, and a real face may go on reacting.", "rev-vdW-DF2": 0.0, "r²SCAN+rVV10": 0.0, "optB88-vdW": 0.0, "RPBE": 0.0}, {"member": "Cu(hfac)(vtms)", "note": "As the precursor lands, a ligand already lets go of much of its hold on the metal, so its binding includes that, and its first barriers aren't those of the whole molecule. Whether a search finds such a form is partly chance, and can make similar precursors' binding differ by over 2 eV. The precursor's carbon has no sink in the model's main runs, so any that stays shuts the face, and limits the growth by assumption. A lack of deposition by the precursor alone, or a window's upper end, is therefore no sign that it's stable. In the other limit, if its carbon can also become graphite with no barrier, which may be too easy, the precursor alone still stops up to 650 °C in rev-vdW-DF2. Other residues, or fragments that don't reach bare C, can still shut the face, so that is no sign of stability either. Near or below the simulated amounts of F* and O*, DFT's layers rebuild the face or react, so their saturation is unsure, and a real face may go on reacting.", "rev-vdW-DF2": 0.0, "r²SCAN+rVV10": 0.0, "optB88-vdW": 0.0, "RPBE": 0.0}, {"member": "Cu(hfac)2", "note": "As the precursor lands, a ligand already lets go of much of its hold on the metal, so its binding includes that, and its first barriers aren't those of the whole molecule. Whether a search finds such a form is partly chance, and can make similar precursors' binding differ by over 2 eV. The precursor's carbon has no sink in the model's main runs, so any that stays shuts the face, and limits the growth by assumption. A lack of deposition by the precursor alone, or a window's upper end, is therefore no sign that it's stable. In the other limit, if its carbon can also become graphite with no barrier, which may be too easy, the precursor alone still stops up to 650 °C in rev-vdW-DF2. Other residues, or fragments that don't reach bare C, can still shut the face, so that is no sign of stability either. Near or below the simulated amounts of F* and O*, DFT's layers rebuild the face or react, so their saturation is unsure, and a real face may go on reacting.", "rev-vdW-DF2": 0.0, "r²SCAN+rVV10": 0.0, "optB88-vdW": 0.0, "RPBE": 0.0}, {"member": "[Cu(Me-amd)]2", "note": "Any metal from the precursor by itself grows at this compound face's rates, though it would soon cover the face, so such growth may be false. At 325 °C in rev-vdW-DF2 the deposit rises in step with the precursor's dose, though the precursor alone deposits almost nothing. That run has only the shared steps, and may crowd the precursor's own O, N or Si differently, so either result may be false. As the precursor lands, a ligand already lets go of much of its hold on the metal, so its binding includes that, and its first barriers aren't those of the whole molecule. Whether a search finds such a form is partly chance, and can make similar precursors' binding differ by over 2 eV. The precursor's carbon has no sink in the model's main runs, so any that stays shuts the face, and limits the growth by assumption. A lack of deposition by the precursor alone, or a window's upper end, is therefore no sign that it's stable. In the other limit, if its carbon can also become graphite with no barrier, which may be too easy, the precursor alone first goes on depositing at 225 °C in rev-vdW-DF2. Only bare C atoms and chains become graphite, so any other fragments can jam the face, and delay that by over 100 K. Growth counts as self-limited at 250 to 300 °C in rev-vdW-DF2; 250 to 325 °C in optB88-vdW, though it's unlimited at a lower temperature. Only thresholds tell the two apart, so it may still rise in step with the dose. In rev-vdW-DF2 at 275 and 400 °C a dose converts or removes nearly all of the main solid in the one layer within reach, so with a deeper reach it might go on. Near or below the simulated amounts of CH3*, DFT's layers rebuild the face or react, so their saturation is unsure, and a real face may go on reacting.", "rev-vdW-DF2": 0.0, "r²SCAN+rVV10": 0.0, "optB88-vdW": 0.0, "RPBE": 0.0}, {"member": "[Cu(iPr-amd)]2", "note": "Any metal from the precursor by itself grows at this compound face's rates, though it would soon cover the face, so such growth may be false. As the precursor lands, a ligand already lets go of much of its hold on the metal, so its binding includes that, and its first barriers aren't those of the whole molecule. Whether a search finds such a form is partly chance, and can make similar precursors' binding differ by over 2 eV. The precursor's carbon has no sink in the model's main runs, so any that stays shuts the face, and limits the growth by assumption. A lack of deposition by the precursor alone, or a window's upper end, is therefore no sign that it's stable. In the other limit, if its carbon can also become graphite with no barrier, which may be too easy, the precursor alone first goes on depositing at 525 °C in rev-vdW-DF2. Only bare C atoms and chains become graphite, so any other fragments can jam the face, and delay that by over 100 K. At 275 °C in optB88-vdW the cycles don't settle, but swing, and their mean is given. Such swings need the model's uniform layer, and may not be real. Near or below the simulated amounts of CH3*, DFT's layers rebuild the face or react, so their saturation is unsure, and a real face may go on reacting.", "rev-vdW-DF2": 0.0, "r²SCAN+rVV10": 0.0, "optB88-vdW": 0.0, "RPBE": 0.0}, {"member": "[CuCl]3", "note": "For this halide the functionals may err downhill. rev-vdW-DF2's enthalpy of 1/4 [CuCl]4(g) → Cu(s) + 1/2 Cl2(g) at 25 °C is 0.72 eV, 28% under ωB97M-V's 1.00 (which uses the metal's measured sublimation), and optB88-vdW's is near it. So their growth, above all by the precursor alone, may be false or begin too cold. Any metal from the precursor by itself grows at this compound face's rates, though it would soon cover the face, so such growth may be false. In rev-vdW-DF2 CuCl's dose is over 10,000 times its vapour pressure at 50 °C, so it would probably just condense there. The model doesn't let it, so any growth there may be false. In rev-vdW-DF2 at 325 to 400 °C a dose converts or removes nearly all of the main solid in the one layer within reach, so with a deeper reach it might go on. Near or below the simulated amounts of CH3* and Cl*, DFT's layers rebuild the face or react, so their saturation is unsure, and a real face may go on reacting.", "rev-vdW-DF2": 0.0, "r²SCAN+rVV10": 0.0, "optB88-vdW": 0.0, "RPBE": 0.0}, {"member": "[CuI]3", "note": "For this halide the functionals may err downhill. rev-vdW-DF2's enthalpy of 1/4 [CuI]4(g) → Cu(s) + 1/2 I2(g) at 25 °C is 0.16 eV, 62% under ωB97M-V's 0.42 (which uses the metal's measured sublimation), and optB88-vdW's is near it. So their growth, above all by the precursor alone, may be false or begin too cold. Any metal from the precursor by itself grows at this compound face's rates, though it would soon cover the face, so such growth may be false. In rev-vdW-DF2 CuI's dose is over 10,000 times its vapour pressure at 50 to 175 °C, so it would probably just condense there. The model doesn't let it, so any growth there may be false. Near or below the simulated amounts of CH3*, DFT's layers rebuild the face or react, so their saturation is unsure, and a real face may go on reacting.", "rev-vdW-DF2": 0.0, "r²SCAN+rVV10": 0.0, "optB88-vdW": 0.0, "RPBE": 0.0}], "agreement": {"margin": 25.0, "all methods but RPBE": {"on_each_member's_sign": {"agree": 0, "disagree": 0, "too_close_to_tell": 11}, "on_each_pair's_order": {"agree": 0, "disagree": 0, "too_close_to_tell": 55}}, "all methods": {"on_each_member's_sign": {"agree": 0, "disagree": 0, "too_close_to_tell": 11}, "on_each_pair's_order": {"agree": 0, "disagree": 0, "too_close_to_tell": 55}}, "r²SCAN+rVV10 against rev-vdW-DF2": {"on_each_member's_sign": {"agree": 0, "disagree": 0, "too_close_to_tell": 11}, "on_each_pair's_order": {"agree": 0, "disagree": 0, "too_close_to_tell": 55}, "mean_difference": 2.27, "mean_absolute_difference_as_percent_of_the_mean_size": null, "mean_absolute_difference_in_changes_between_members_as_percent_of_their_mean_size": null}, "optB88-vdW against rev-vdW-DF2": {"on_each_member's_sign": {"agree": 0, "disagree": 0, "too_close_to_tell": 11}, "on_each_pair's_order": {"agree": 0, "disagree": 0, "too_close_to_tell": 55}, "mean_difference": 0.0, "mean_absolute_difference_as_percent_of_the_mean_size": null, "mean_absolute_difference_in_changes_between_members_as_percent_of_their_mean_size": null}, "RPBE against rev-vdW-DF2": {"on_each_member's_sign": {"agree": 0, "disagree": 0, "too_close_to_tell": 11}, "on_each_pair's_order": {"agree": 0, "disagree": 0, "too_close_to_tell": 55}, "mean_difference": 0.0, "mean_absolute_difference_as_percent_of_the_mean_size": null, "mean_absolute_difference_in_changes_between_members_as_percent_of_their_mean_size": null}}}]}